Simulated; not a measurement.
{"series": "Thermal ALD from MoI4 and Si2Cl6 and then H2", "what_changes": "the film or its face", "about": "These values are gathered from the members' own records, and the series may have further members that aren't given here. A pair of members is compared in the methods that have both. The methods disagree on it if two put it in opposite orders, each by more than any stated margin, and it's otherwise too close to tell if one is within that margin. Signs are counted likewise. A percentage is null where the mean size is within the margin. Agreement between methods doesn't show that they're right.", "quantities": [{"quantity": "the lowest temperature at which the film grows, limited or not, in K", "methods_and_checks": ["Our own mean-field simulations of thermal ALD on one face of the film, every 25 °C from 50 to 650 °C, with rate constants from plane-wave DFT: rev-vdW-DF2's structures and vibrations, and each functional's single points. Doses are 10 Pa of the precursor for 2 s and 100 Pa of each co-reactant for 10 s. optB88-vdW is close kin to rev-vdW-DF2, and RPBE has no dispersion, which can give a molecule a false barrier to landing. The model has only the film's own surface and buries free carbon only where a quantity says so, so it can miss the decomposition that ends a real window. It assumes that by-products never return, so that an uphill cycle can run, that a dose of Si or B limits itself, and that just one layer of a compound film can react in a cycle, and mixes freely. It also assumes that H and a co-reactant's own species don't crowd the precursor's, though in DFT's layers they do. Many windows rest on that, so a note gives rev-vdW-DF2's value with shared crowding where it differs. Each cycle has its own list of steps, whose choice can change a carbon-bearing precursor's growth hundreds of times, and decide whether there is any. A full layer can jam, since a step's products need their whole size in it, which can give a false lack of growth. Growth counts as the film's where it's near its composition, the precursor doesn't go on depositing with its residues, and no one foreign solid stays favoured, with over one atom a nm² of its foreign elements on the face, through all the doses (in unlimited growth, the precursor's) of the last cycle, or of most of the last ones where they swing. One usually is after some dose, so a real film may be impure. Growth doesn't count as self-limited where a longer dose of the precursor, or of a co-reactant with Al or Zn, was found to raise the deposit steeply, to several layers. All four functionals put every checked deposition from a halide, a carbonyl or RuO4 too far uphill, by about half of its enthalpy's mean size, so a lack of growth, or etching, may be false even where they agree. This model missed our pass mark against published processes (70% of each outcome right, and temperatures within 50 K, better than guessing their median and 75% in order). So did an earlier version, whose cases guided its changes. It ran at its own doses, on flat faces, and is fitted to no case, but wasn't built blind to any. Growth counted, self-limited or not, at any temperature that the paper tried, unless one foreign solid stayed favoured. The figures are rev-vdW-DF2's. Its new cases are too few for a pass. Of 6 processes that grew the metal, it grew it in 3, but all of those are just old cases with one more dose. In 6 that grew an oxide or a nitride, it grew no metal, but nothing else either. For 7 precursors, its temperatures of decomposition were a mean 219 K from the published ones (42% of the absolute temperature; +162 K with its sign), or 120 K (23%; +40 K) if their carbon can become graphite, against 85 K for guessing their median. Many of the published ones are only upper bounds, and one is disputed. On the old cases, which are no test of the changes, it grew the metal in 19 of the 24 that did (RPBE in 4, and rev-vdW-DF2 in 2 if every adsorbate crowds every other), and wrongly in 3 of the 11 that didn't. It was off by 78 K (16%; +58 K) in 18 lowest reported temperatures of growth, against 47 K for guessing, and by 267 K (50%; +255 K) in 8 of decomposition, or 126 K (24%; +37 K) with graphite, against 86 K. Temperatures outside 50 to 650 °C count as those ends, and without graphite 9 of the 15 precursors didn't decompose below 650 °C. Most of the processes that grew the metal burn the ligands of Ru, Rh or Ir, and none confirms the model's growth from a chloride, or of a silicide or an aluminide. The model also missed our pass mark on published processes for Co, Cu, Ni, Pt, W and four nitrides, with no silicide or aluminide among them. They were listed beforehand, but the model was then changed after runs on closely related cycles, and a few weren't calculated. In rev-vdW-DF2 it grew the metal in 13 of 15 that did (7 if every adsorbate crowds every other, and 4 in RPBE), though two of those were only a Cu precursor's own decomposition. The count stayed at 13 until more of nitrogen's steps were added, which made it 14, but that came after these results had been seen, so the gain is no test. It grew the metal in just 2 of 12 more that had been set aside as poorer tests. It grew a conducting nitride in 2 of 10 that did, and only from 450 °C. Of 28 that gave an oxide, another nitride or nothing, it wrongly grew the conductor in 11 (4 with that crowding), and nothing in 14. With O₂ or O₃ as the only co-reactant, all 12 processes of Co, Cu, Ni and W really gave oxides, but it gave the metal in 7. It was off by a mean 122 K (23% of the absolute temperature; +89 K with its sign) in 11 lowest reported temperatures of growth, most of all on the nitrides, against 79 K for guessing their median. In 11 temperatures of decomposition, many only bounds and none on Cu or Ni, it was off by 264 K (51%; +264 K), or 135 K (26%; +84 K) with graphite, against 66 K. Those figures count as 650 °C the 2 that didn't grow below that, and the 7 that didn't decompose (1 with graphite)."], "members": [{"member": "Mo₃Si(110)", "note": "None up to 923 K in rev-vdW-DF2, optB88-vdW and RPBE. The cycles already deposit from 423 K in rev-vdW-DF2 (solid MoI2) and 448 K in optB88-vdW (solid MoI2), and only the favouring of that solid keeps this from counting. How much of it would form wasn't calculated. Any metal from the precursor by itself grows at this compound face's rates, though it would soon cover the face, so such growth may be false. MoI3 leaves as fast as its vapour pressure in the model allows at 425 to 450 °C in r²SCAN+rVV10. That rate is an upper bound, and the pressure can be several powers of ten off, so any etching, onset or end of growth there is unsure. In rev-vdW-DF2 MoI4's dose is over 10,000 times its vapour pressure at 50 to 75 °C, so it would probably just condense there. The model doesn't let it, so any growth there may be false. In rev-vdW-DF2 at 225 °C a dose converts or removes nearly all of the main solid in the one layer within reach, so with a deeper reach it might go on.", "r²SCAN+rVV10": 448.0}, {"member": "Mo₅Si₃(110)", "note": "None up to 923 K in rev-vdW-DF2, r²SCAN+rVV10, optB88-vdW and RPBE. Any metal from the precursor by itself grows at this compound face's rates, though it would soon cover the face, so such growth may be false. MoI3 leaves as fast as its vapour pressure in the model allows at 400 to 500 °C in rev-vdW-DF2; 425 to 550 °C in r²SCAN+rVV10; 425 to 500 °C in optB88-vdW. That rate is an upper bound, and the pressure can be several powers of ten off, so any etching, onset or end of growth there is unsure. In rev-vdW-DF2 MoI4's dose is over 10,000 times its vapour pressure at 50 to 75 °C, so it would probably just condense there. The model doesn't let it, so any growth there may be false. Growth counts as self-limited at 500 to 525 °C in r²SCAN+rVV10, though it's unlimited at a lower temperature. Only thresholds tell the two apart, so it may still rise in step with the dose."}, {"member": "hexagonal MoSi₂(10-11)", "note": "None up to 923 K in rev-vdW-DF2, r²SCAN+rVV10, optB88-vdW and RPBE. Any metal from the precursor by itself grows at this compound face's rates, though it would soon cover the face, so such growth may be false. MoI3 leaves as fast as its vapour pressure in the model allows at 425 °C in r²SCAN+rVV10. That rate is an upper bound, and the pressure can be several powers of ten off, so any etching, onset or end of growth there is unsure. In rev-vdW-DF2 MoI4's dose is over 10,000 times its vapour pressure at 50 to 75 °C, so it would probably just condense there. The model doesn't let it, so any growth there may be false. Near or below the simulated amounts of I*, DFT's layers rebuild the face or react, so their saturation is unsure, and a real face may go on reacting."}, {"member": "tetragonal MoSi₂(110)", "note": "With shared crowding, 673 K. Any metal from the precursor by itself grows at this compound face's rates, though it would soon cover the face, so such growth may be false. MoI3 leaves as fast as its vapour pressure in the model allows at 400 to 475 °C in rev-vdW-DF2; 425 to 575 °C in r²SCAN+rVV10; 425 to 500 °C in optB88-vdW. That rate is an upper bound, and the pressure can be several powers of ten off, so any etching, onset or end of growth there is unsure. In rev-vdW-DF2 MoI4's dose is over 10,000 times its vapour pressure at 50 to 75 °C, so it would probably just condense there. The model doesn't let it, so any growth there may be false. At 300 °C in r²SCAN+rVV10 the cycles don't settle, but swing, and their mean is given. Such swings need the model's uniform layer, and may not be real.", "rev-vdW-DF2": 498.0, "r²SCAN+rVV10": 548.0, "optB88-vdW": 448.0, "RPBE": 473.0}, {"member": "tetragonal MoSi₂(112)", "note": "None up to 923 K in rev-vdW-DF2, r²SCAN+rVV10, optB88-vdW and RPBE. Any metal from the precursor by itself grows at this compound face's rates, though it would soon cover the face, so such growth may be false. MoI3 leaves as fast as its vapour pressure in the model allows at 425 °C in r²SCAN+rVV10. That rate is an upper bound, and the pressure can be several powers of ten off, so any etching, onset or end of growth there is unsure. In rev-vdW-DF2 MoI4's dose is over 10,000 times its vapour pressure at 50 to 75 °C, so it would probably just condense there. The model doesn't let it, so any growth there may be false."}]}, {"quantity": "the lowest temperature at which the precursor by itself goes on depositing its metal, or a carbide, nitride, oxide or phosphide of it, in K", "methods_and_checks": ["Our own mean-field simulations of thermal ALD on one face of the film, every 25 °C from 50 to 650 °C, with rate constants from plane-wave DFT: rev-vdW-DF2's structures and vibrations, and each functional's single points. Doses are 10 Pa of the precursor for 2 s and 100 Pa of each co-reactant for 10 s. optB88-vdW is close kin to rev-vdW-DF2, and RPBE has no dispersion, which can give a molecule a false barrier to landing. The model has only the film's own surface and buries free carbon only where a quantity says so, so it can miss the decomposition that ends a real window. It assumes that by-products never return, so that an uphill cycle can run, that a dose of Si or B limits itself, and that just one layer of a compound film can react in a cycle, and mixes freely. It also assumes that H and a co-reactant's own species don't crowd the precursor's, though in DFT's layers they do. Many windows rest on that, so a note gives rev-vdW-DF2's value with shared crowding where it differs. Each cycle has its own list of steps, whose choice can change a carbon-bearing precursor's growth hundreds of times, and decide whether there is any. A full layer can jam, since a step's products need their whole size in it, which can give a false lack of growth. Growth counts as the film's where it's near its composition, the precursor doesn't go on depositing with its residues, and no one foreign solid stays favoured, with over one atom a nm² of its foreign elements on the face, through all the doses (in unlimited growth, the precursor's) of the last cycle, or of most of the last ones where they swing. One usually is after some dose, so a real film may be impure. Growth doesn't count as self-limited where a longer dose of the precursor, or of a co-reactant with Al or Zn, was found to raise the deposit steeply, to several layers. All four functionals put every checked deposition from a halide, a carbonyl or RuO4 too far uphill, by about half of its enthalpy's mean size, so a lack of growth, or etching, may be false even where they agree. This model missed our pass mark against published processes (70% of each outcome right, and temperatures within 50 K, better than guessing their median and 75% in order). So did an earlier version, whose cases guided its changes. It ran at its own doses, on flat faces, and is fitted to no case, but wasn't built blind to any. Growth counted, self-limited or not, at any temperature that the paper tried, unless one foreign solid stayed favoured. The figures are rev-vdW-DF2's. Its new cases are too few for a pass. Of 6 processes that grew the metal, it grew it in 3, but all of those are just old cases with one more dose. In 6 that grew an oxide or a nitride, it grew no metal, but nothing else either. For 7 precursors, its temperatures of decomposition were a mean 219 K from the published ones (42% of the absolute temperature; +162 K with its sign), or 120 K (23%; +40 K) if their carbon can become graphite, against 85 K for guessing their median. Many of the published ones are only upper bounds, and one is disputed. On the old cases, which are no test of the changes, it grew the metal in 19 of the 24 that did (RPBE in 4, and rev-vdW-DF2 in 2 if every adsorbate crowds every other), and wrongly in 3 of the 11 that didn't. It was off by 78 K (16%; +58 K) in 18 lowest reported temperatures of growth, against 47 K for guessing, and by 267 K (50%; +255 K) in 8 of decomposition, or 126 K (24%; +37 K) with graphite, against 86 K. Temperatures outside 50 to 650 °C count as those ends, and without graphite 9 of the 15 precursors didn't decompose below 650 °C. Most of the processes that grew the metal burn the ligands of Ru, Rh or Ir, and none confirms the model's growth from a chloride, or of a silicide or an aluminide. The model also missed our pass mark on published processes for Co, Cu, Ni, Pt, W and four nitrides, with no silicide or aluminide among them. They were listed beforehand, but the model was then changed after runs on closely related cycles, and a few weren't calculated. In rev-vdW-DF2 it grew the metal in 13 of 15 that did (7 if every adsorbate crowds every other, and 4 in RPBE), though two of those were only a Cu precursor's own decomposition. The count stayed at 13 until more of nitrogen's steps were added, which made it 14, but that came after these results had been seen, so the gain is no test. It grew the metal in just 2 of 12 more that had been set aside as poorer tests. It grew a conducting nitride in 2 of 10 that did, and only from 450 °C. Of 28 that gave an oxide, another nitride or nothing, it wrongly grew the conductor in 11 (4 with that crowding), and nothing in 14. With O₂ or O₃ as the only co-reactant, all 12 processes of Co, Cu, Ni and W really gave oxides, but it gave the metal in 7. It was off by a mean 122 K (23% of the absolute temperature; +89 K with its sign) in 11 lowest reported temperatures of growth, most of all on the nitrides, against 79 K for guessing their median. In 11 temperatures of decomposition, many only bounds and none on Cu or Ni, it was off by 264 K (51%; +264 K), or 135 K (26%; +84 K) with graphite, against 66 K. Those figures count as 650 °C the 2 that didn't grow below that, and the 7 that didn't decompose (1 with graphite)."], "members": [{"member": "Mo₃Si(110)", "note": "Any metal from the precursor by itself grows at this compound face's rates, though it would soon cover the face, so such growth may be false. MoI3 leaves as fast as its vapour pressure in the model allows at 425 to 450 °C in r²SCAN+rVV10. That rate is an upper bound, and the pressure can be several powers of ten off, so any etching, onset or end of growth there is unsure. In rev-vdW-DF2 MoI4's dose is over 10,000 times its vapour pressure at 50 to 75 °C, so it would probably just condense there. The model doesn't let it, so any growth there may be false.", "rev-vdW-DF2": 423.0, "r²SCAN+rVV10": 498.0, "optB88-vdW": 448.0, "RPBE": 398.0}, {"member": "Mo₅Si₃(110)", "note": "Any metal from the precursor by itself grows at this compound face's rates, though it would soon cover the face, so such growth may be false. MoI3 leaves as fast as its vapour pressure in the model allows at 400 to 500 °C in rev-vdW-DF2; 425 to 550 °C in r²SCAN+rVV10; 425 to 500 °C in optB88-vdW. That rate is an upper bound, and the pressure can be several powers of ten off, so any etching, onset or end of growth there is unsure. In rev-vdW-DF2 MoI4's dose is over 10,000 times its vapour pressure at 50 to 75 °C, so it would probably just condense there. The model doesn't let it, so any growth there may be false.", "rev-vdW-DF2": 698.0, "r²SCAN+rVV10": 798.0, "optB88-vdW": 673.0, "RPBE": 623.0}, {"member": "hexagonal MoSi₂(10-11)", "note": "Any metal from the precursor by itself grows at this compound face's rates, though it would soon cover the face, so such growth may be false. MoI3 leaves as fast as its vapour pressure in the model allows at 425 °C in r²SCAN+rVV10. That rate is an upper bound, and the pressure can be several powers of ten off, so any etching, onset or end of growth there is unsure. In rev-vdW-DF2 MoI4's dose is over 10,000 times its vapour pressure at 50 to 75 °C, so it would probably just condense there. The model doesn't let it, so any growth there may be false. Near or below the simulated amounts of I*, DFT's layers rebuild the face or react, so their saturation is unsure, and a real face may go on reacting.", "rev-vdW-DF2": 423.0, "r²SCAN+rVV10": 498.0, "optB88-vdW": 423.0, "RPBE": 448.0}, {"member": "tetragonal MoSi₂(110)", "note": "Any metal from the precursor by itself grows at this compound face's rates, though it would soon cover the face, so such growth may be false. MoI3 leaves as fast as its vapour pressure in the model allows at 400 to 475 °C in rev-vdW-DF2; 425 to 575 °C in r²SCAN+rVV10; 425 to 500 °C in optB88-vdW. That rate is an upper bound, and the pressure can be several powers of ten off, so any etching, onset or end of growth there is unsure. In rev-vdW-DF2 MoI4's dose is over 10,000 times its vapour pressure at 50 to 75 °C, so it would probably just condense there. The model doesn't let it, so any growth there may be false.", "rev-vdW-DF2": 648.0, "r²SCAN+rVV10": 748.0, "optB88-vdW": 648.0, "RPBE": 573.0}, {"member": "tetragonal MoSi₂(112)", "note": "Any metal from the precursor by itself grows at this compound face's rates, though it would soon cover the face, so such growth may be false. MoI3 leaves as fast as its vapour pressure in the model allows at 425 °C in r²SCAN+rVV10. That rate is an upper bound, and the pressure can be several powers of ten off, so any etching, onset or end of growth there is unsure. In rev-vdW-DF2 MoI4's dose is over 10,000 times its vapour pressure at 50 to 75 °C, so it would probably just condense there. The model doesn't let it, so any growth there may be false.", "rev-vdW-DF2": 573.0, "r²SCAN+rVV10": 598.0, "optB88-vdW": 598.0, "RPBE": 573.0}], "agreement": {"margin": 25.0, "all methods but RPBE": {"on_each_member's_sign": {"agree": 5, "disagree": 0}, "on_each_pair's_order": {"agree": 8, "disagree": 0, "too_close_to_tell": 2}}, "all methods": {"on_each_member's_sign": {"agree": 5, "disagree": 0}, "on_each_pair's_order": {"agree": 7, "disagree": 0, "too_close_to_tell": 3}}, "r²SCAN+rVV10 against rev-vdW-DF2": {"on_each_member's_sign": {"agree": 5, "disagree": 0}, "on_each_pair's_order": {"agree": 9, "disagree": 0, "too_close_to_tell": 1}, "mean_difference": 75.0, "mean_absolute_difference_as_percent_of_the_mean_size": 13.6, "mean_absolute_difference_in_changes_between_members_as_percent_of_their_mean_size": 22.6}, "optB88-vdW against rev-vdW-DF2": {"on_each_member's_sign": {"agree": 5, "disagree": 0}, "on_each_pair's_order": {"agree": 8, "disagree": 0, "too_close_to_tell": 2}, "mean_difference": 5.0, "mean_absolute_difference_as_percent_of_the_mean_size": 2.7, "mean_absolute_difference_in_changes_between_members_as_percent_of_their_mean_size": 16.1}, "RPBE against rev-vdW-DF2": {"on_each_member's_sign": {"agree": 5, "disagree": 0}, "on_each_pair's_order": {"agree": 8, "disagree": 0, "too_close_to_tell": 2}, "mean_difference": -30.0, "mean_absolute_difference_as_percent_of_the_mean_size": 7.2, "mean_absolute_difference_in_changes_between_members_as_percent_of_their_mean_size": 35.5}}}, {"quantity": "the width of the film's window of self-limited growth up to 400 °C, in K (25 for each temperature in it)", "methods_and_checks": ["Our own mean-field simulations of thermal ALD on one face of the film, every 25 °C from 50 to 650 °C, with rate constants from plane-wave DFT: rev-vdW-DF2's structures and vibrations, and each functional's single points. Doses are 10 Pa of the precursor for 2 s and 100 Pa of each co-reactant for 10 s. optB88-vdW is close kin to rev-vdW-DF2, and RPBE has no dispersion, which can give a molecule a false barrier to landing. The model has only the film's own surface and buries free carbon only where a quantity says so, so it can miss the decomposition that ends a real window. It assumes that by-products never return, so that an uphill cycle can run, that a dose of Si or B limits itself, and that just one layer of a compound film can react in a cycle, and mixes freely. It also assumes that H and a co-reactant's own species don't crowd the precursor's, though in DFT's layers they do. Many windows rest on that, so a note gives rev-vdW-DF2's value with shared crowding where it differs. Each cycle has its own list of steps, whose choice can change a carbon-bearing precursor's growth hundreds of times, and decide whether there is any. A full layer can jam, since a step's products need their whole size in it, which can give a false lack of growth. Growth counts as the film's where it's near its composition, the precursor doesn't go on depositing with its residues, and no one foreign solid stays favoured, with over one atom a nm² of its foreign elements on the face, through all the doses (in unlimited growth, the precursor's) of the last cycle, or of most of the last ones where they swing. One usually is after some dose, so a real film may be impure. Growth doesn't count as self-limited where a longer dose of the precursor, or of a co-reactant with Al or Zn, was found to raise the deposit steeply, to several layers. All four functionals put every checked deposition from a halide, a carbonyl or RuO4 too far uphill, by about half of its enthalpy's mean size, so a lack of growth, or etching, may be false even where they agree. This model missed our pass mark against published processes (70% of each outcome right, and temperatures within 50 K, better than guessing their median and 75% in order). So did an earlier version, whose cases guided its changes. It ran at its own doses, on flat faces, and is fitted to no case, but wasn't built blind to any. Growth counted, self-limited or not, at any temperature that the paper tried, unless one foreign solid stayed favoured. The figures are rev-vdW-DF2's. Its new cases are too few for a pass. Of 6 processes that grew the metal, it grew it in 3, but all of those are just old cases with one more dose. In 6 that grew an oxide or a nitride, it grew no metal, but nothing else either. For 7 precursors, its temperatures of decomposition were a mean 219 K from the published ones (42% of the absolute temperature; +162 K with its sign), or 120 K (23%; +40 K) if their carbon can become graphite, against 85 K for guessing their median. Many of the published ones are only upper bounds, and one is disputed. On the old cases, which are no test of the changes, it grew the metal in 19 of the 24 that did (RPBE in 4, and rev-vdW-DF2 in 2 if every adsorbate crowds every other), and wrongly in 3 of the 11 that didn't. It was off by 78 K (16%; +58 K) in 18 lowest reported temperatures of growth, against 47 K for guessing, and by 267 K (50%; +255 K) in 8 of decomposition, or 126 K (24%; +37 K) with graphite, against 86 K. Temperatures outside 50 to 650 °C count as those ends, and without graphite 9 of the 15 precursors didn't decompose below 650 °C. Most of the processes that grew the metal burn the ligands of Ru, Rh or Ir, and none confirms the model's growth from a chloride, or of a silicide or an aluminide. The model also missed our pass mark on published processes for Co, Cu, Ni, Pt, W and four nitrides, with no silicide or aluminide among them. They were listed beforehand, but the model was then changed after runs on closely related cycles, and a few weren't calculated. In rev-vdW-DF2 it grew the metal in 13 of 15 that did (7 if every adsorbate crowds every other, and 4 in RPBE), though two of those were only a Cu precursor's own decomposition. The count stayed at 13 until more of nitrogen's steps were added, which made it 14, but that came after these results had been seen, so the gain is no test. It grew the metal in just 2 of 12 more that had been set aside as poorer tests. It grew a conducting nitride in 2 of 10 that did, and only from 450 °C. Of 28 that gave an oxide, another nitride or nothing, it wrongly grew the conductor in 11 (4 with that crowding), and nothing in 14. With O₂ or O₃ as the only co-reactant, all 12 processes of Co, Cu, Ni and W really gave oxides, but it gave the metal in 7. It was off by a mean 122 K (23% of the absolute temperature; +89 K with its sign) in 11 lowest reported temperatures of growth, most of all on the nitrides, against 79 K for guessing their median. In 11 temperatures of decomposition, many only bounds and none on Cu or Ni, it was off by 264 K (51%; +264 K), or 135 K (26%; +84 K) with graphite, against 66 K. Those figures count as 650 °C the 2 that didn't grow below that, and the 7 that didn't decompose (1 with graphite)."], "members": [{"member": "Mo₃Si(110)", "note": "Any metal from the precursor by itself grows at this compound face's rates, though it would soon cover the face, so such growth may be false. MoI3 leaves as fast as its vapour pressure in the model allows at 425 to 450 °C in r²SCAN+rVV10. That rate is an upper bound, and the pressure can be several powers of ten off, so any etching, onset or end of growth there is unsure. In rev-vdW-DF2 MoI4's dose is over 10,000 times its vapour pressure at 50 to 75 °C, so it would probably just condense there. The model doesn't let it, so any growth there may be false. In rev-vdW-DF2 at 225 °C a dose converts or removes nearly all of the main solid in the one layer within reach, so with a deeper reach it might go on.", "rev-vdW-DF2": 0.0, "optB88-vdW": 0.0, "RPBE": 0.0}, {"member": "Mo₅Si₃(110)", "note": "Any metal from the precursor by itself grows at this compound face's rates, though it would soon cover the face, so such growth may be false. MoI3 leaves as fast as its vapour pressure in the model allows at 400 to 500 °C in rev-vdW-DF2; 425 to 550 °C in r²SCAN+rVV10; 425 to 500 °C in optB88-vdW. That rate is an upper bound, and the pressure can be several powers of ten off, so any etching, onset or end of growth there is unsure. In rev-vdW-DF2 MoI4's dose is over 10,000 times its vapour pressure at 50 to 75 °C, so it would probably just condense there. The model doesn't let it, so any growth there may be false. Growth counts as self-limited at 500 to 525 °C in r²SCAN+rVV10, though it's unlimited at a lower temperature. Only thresholds tell the two apart, so it may still rise in step with the dose.", "rev-vdW-DF2": 0.0, "r²SCAN+rVV10": 0.0, "optB88-vdW": 0.0, "RPBE": 0.0}, {"member": "hexagonal MoSi₂(10-11)", "note": "Any metal from the precursor by itself grows at this compound face's rates, though it would soon cover the face, so such growth may be false. MoI3 leaves as fast as its vapour pressure in the model allows at 425 °C in r²SCAN+rVV10. That rate is an upper bound, and the pressure can be several powers of ten off, so any etching, onset or end of growth there is unsure. In rev-vdW-DF2 MoI4's dose is over 10,000 times its vapour pressure at 50 to 75 °C, so it would probably just condense there. The model doesn't let it, so any growth there may be false. Near or below the simulated amounts of I*, DFT's layers rebuild the face or react, so their saturation is unsure, and a real face may go on reacting.", "rev-vdW-DF2": 0.0, "r²SCAN+rVV10": 0.0, "optB88-vdW": 0.0, "RPBE": 0.0}, {"member": "tetragonal MoSi₂(110)", "note": "With shared crowding, 0 K. Any metal from the precursor by itself grows at this compound face's rates, though it would soon cover the face, so such growth may be false. MoI3 leaves as fast as its vapour pressure in the model allows at 400 to 475 °C in rev-vdW-DF2; 425 to 575 °C in r²SCAN+rVV10; 425 to 500 °C in optB88-vdW. That rate is an upper bound, and the pressure can be several powers of ten off, so any etching, onset or end of growth there is unsure. In rev-vdW-DF2 MoI4's dose is over 10,000 times its vapour pressure at 50 to 75 °C, so it would probably just condense there. The model doesn't let it, so any growth there may be false. At 300 °C in r²SCAN+rVV10 the cycles don't settle, but swing, and their mean is given. Such swings need the model's uniform layer, and may not be real."}, {"member": "tetragonal MoSi₂(112)", "note": "Any metal from the precursor by itself grows at this compound face's rates, though it would soon cover the face, so such growth may be false. MoI3 leaves as fast as its vapour pressure in the model allows at 425 °C in r²SCAN+rVV10. That rate is an upper bound, and the pressure can be several powers of ten off, so any etching, onset or end of growth there is unsure. In rev-vdW-DF2 MoI4's dose is over 10,000 times its vapour pressure at 50 to 75 °C, so it would probably just condense there. The model doesn't let it, so any growth there may be false.", "rev-vdW-DF2": 0.0, "r²SCAN+rVV10": 0.0, "optB88-vdW": 0.0, "RPBE": 0.0}]}]}